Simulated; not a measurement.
{"formula": "Y10Al3Sb3", "space_group": "P-62m", "property": "plasma frequency and Fermi velocity", "method": {"name": "r²SCAN", "program": "The DFT code and BoltzTraP2 26.3.1", "known_error": "In our tests on 28 metals, its plasma frequencies missed the measured ones by 13% in the median and were mostly too high, most of all in the magnets Fe and FeSn, at 1.7 and 2.6 times the measured."}, "notes": ["BoltzTraP2 interpolated the bands from 1890 irreducible k-points. The sums over the Fermi surface are at 300 K, without spin–orbit coupling. The plasma frequency is Drude's, unscreened. All electrons are taken to have one mean free path λ, which isn't calculated. Correlations that make electrons heavier are left out.", "These are the figures of the magnetic order that is given, and can change much with that order."], "caution": "The crystal's structure or ground state is in some doubt; see the notes after the results.", "structure": {"cell": {"a": 8.852, "c": 6.527}, "sites": [["Y", "3f", 0.2394, 0, 0], ["Y", "3g", 0.7601, 0, 0.5], ["Y", "4h", "1/3", "2/3", 0.2422], ["Al", "3f", 0.6048, 0, 0], ["Sb", "3g", 0.3961, 0, 0.5]], "relaxed_in": "r²SCAN", "starting_structure": "a guess, made by putting other elements into another crystal's structure, and relaxing or resizing it with learned potentials"}, "values": {"plasma_frequency_eV": 1.63, "rms_fermi_velocity_1e5_m_per_s": 2.29, "resistivity_times_mean_free_path_1e-16_ohm_m2": 46.0, "lowest_plasma_frequency_eV": 1.37, "highest_plasma_frequency_eV": 1.74, "resistivity_times_mean_free_path_along_best_axis_1e-16_ohm_m2": 41.7, "resistivity_times_mean_free_path_along_worst_axis_1e-16_ohm_m2": 57.8, "spin_polarisation_of_current_percent": 3}, "ground_state": {"method": "r²SCAN", "program": "dft", "energy_above_hull_meV_per_atom": 0, "magnetic_order": "ferromagnetic", "kind_of_order_is_decided_in_this_method": false}, "notes_on_the_results": {"notes": ["The plasma frequency is 1.74 eV in the ab plane and 1.37 along c, with a root mean square of 1.63.", "The resistivity times λ is 41.7 × 10⁻¹⁶ Ω m² in the ab plane and 57.8 along c, with a harmonic mean of 46.0.", "The mean plasma frequency is 1.17 eV for the majority spin and 1.13 eV for the minority spin, which add in squares. In these sums the two spins have 0.21 and 0.33 states per eV and atom, with root-mean-square velocities of 2.64 and 2.04 × 10⁵ m/s. With one relaxation time, the current's spin polarisation is 3%, in favour of the majority spin.", "The remaining notes are on the crystal's structure and ground state.", "The magnetic order is undecided, since the lowest states are too close to rank with confidence. DFT often gives a metal weak moments that the real one lacks, so this one's may not be real."]}, "run_times": {"this_property": ["r²SCAN single point with band energies, 13 runs (16 atoms, 288 k-points, spin-polarised): from 48 s (bands at 24 k-points) to 3.4 min (bands at 297 k-points) on 16 vCPUs, summing to 28 min.", "BoltzTraP2, band interpolation and Boltzmann transport, 6 runs (16 atoms, 18 bands): from 4 s (24 irreducible k-points) to 66 s (1,890 irreducible k-points) on 4 vCPUs (AMD EPYC), summing to 1.7 min.", "Together these used 7.7 vCPU-hours."]}}